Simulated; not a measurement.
{"formula": "AlCm3S6", "space_group": "Cmc2_1", "property": "orbital make-up of the electronic states", "method": {"name": "r²SCAN, with Löwdin's projections of the states", "program": "our DFT code", "known_error": "In our tests on 61 crystals, our DFT code and VASP agreed within 0.05 eV on a centre and 1 point on a share nine times in ten, but another choice of orbitals often changes a share by 10 to 60% of itself, and typically moves a centre by 0.1 eV, or by 0.3 for an early metal's d and 0.7 for a metal's p."}, "notes": ["Our DFT code projects the states on free atoms' orbitals, made orthogonal by Löwdin's method, and our own script averages over energy, so counts and shares are approximate.", "A shell's centre is the mean energy of the middle 80% of its filled states, over all its element's atoms, and its marks are the means around their 10% and 90% points. Its count includes its share of the bonds, so a formally empty shell has one too.", "Energies are from the valence-band top, and states are counted down to −12 eV, or −17 for Al 3p, Cm 6d and S 3p. A shell may have gaps between its marks, so its centre is a mean and needn't be a level. Weight in a distant band can pull a mark far out, and the centre too.", "In reality the 5f states of Cm are much changed by spin–orbit coupling and by correlation, which are left out, so their figures are only a rough guide.", "The shares of the highest filled and the lowest empty state are means over any states that are degenerate with them. Those within 0.3 eV can differ, since a flatter band nearby can outweigh that state.", "The rest of the states lies in shells that aren't named, such as most elements' outer s, or in no orbital, as between the atoms. Most metals' empty p shells aren't projected on, so their neighbours' counts and shares take in part of that weight.", "The d shell of Cm is wide enough to take in part of the neighbours' states, so its weight in the filled states can be too high.", "The remaining notes are on the crystal's structure and ground state.", "Nearly all the compounds of Cm from which the hull is built are copies of like elements' compounds, so a missing competing phase is likelier than usual.", "The gap in r²SCAN is typically 20 to 30% too narrow, by our tests.", "r²SCAN can choose the wrong magnetic order, or give one to a crystal that really has none."], "structure": {"cell": {"a": 10.878, "b": 13.503, "c": 6.552}, "sites": [["Al", "4a", 0, 0.199, 0], ["Cm", "4a", 0, 0.399, 0.3769], ["Cm", "8b", 0.1845, 0.1008, 0.4581], ["S", "4a", 0, 0.0427, 0.1331], ["S", "4a", 0, 0.217, 0.6586], ["S", "8b", 0.1623, 0.2642, 0.1661], ["S", "8b", 0.1619, 0.4735, 0.6678]], "relaxed_in": "r²SCAN", "starting_structure": "a guess, made by putting other elements into another crystal's structure, with its cell estimated from like compounds, by learned potentials and a fit to DFT's volumes"}, "values": {"filled_shells": {"Al 3p": {"electrons_per_atom": 1.6, "centre_eV": null, "lower_mark_eV": null, "upper_mark_eV": -1.9}, "Cm 6d": {"electrons_per_atom": 1.8, "centre_eV": null, "lower_mark_eV": null, "upper_mark_eV": -1.0}, "Cm 5f": {"electrons_per_atom": 7.1, "centre_eV": -2.29, "lower_mark_eV": -2.7, "upper_mark_eV": -1.5}, "S 3p": {"electrons_per_atom": 4.7, "centre_eV": -2.08, "lower_mark_eV": -3.9, "upper_mark_eV": -0.6}}, "shares_within_0.3_eV_of_the_valence_band_top_percent": {"S 3p": 77, "Cm 5f": 13, "Cm 6d": 7, "the rest": 2}, "shares_within_0.3_eV_of_the_conduction_band_bottom_percent": {"Cm 5f": 54, "Cm 6d": 34, "S 3p": 3, "Al 3p": 2, "the rest": 7}, "shares_of_the_highest_filled_state_percent": {"S 3p": 80, "Cm 5f": 11, "Cm 6d": 6, "the rest": 2}, "shares_of_the_lowest_empty_state_percent": {"Cm 6d": 52, "Cm 5f": 33, "S 3p": 4, "Al 3p": 2, "the rest": 9}}, "ground_state": {"method": "r²SCAN", "program": "our DFT code", "energy_above_hull_meV_per_atom": 0, "magnetic_order": "antiferromagnetic"}, "notes_on_the_results": {"notes": ["Part of Al 3p lies far down, among the s bands, which pull its lower mark down to −12.1 eV, and can pull its centre too, which comes out at −6.28 eV, so neither is given as a value.", "Part of Cm 6d lies far down, among the s bands, which pull its lower mark down to −11.8 eV, and can pull its centre too, which comes out at −3.70 eV, so neither is given as a value."]}, "run_times": {"this_property": ["Our DFT code, r²SCAN single point with density of states (40 atoms, 36 k-points, 180-point k-mesh for the density of states, spin-polarised): 7.0 min on 16 vCPUs (Intel Xeon)."]}}